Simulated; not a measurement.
{"subject": "Segregation of Al to the Σ9 (114)[1-10] symmetric tilt boundary of Mo (bcc)", "series": ["Guests at the Σ9 (114)[1-10] symmetric tilt boundary of Mo (bcc), in which the guest changes", "Al at the grain boundaries of Mo (bcc), in which the boundary changes", "Al at the Σ9 (114)[1-10] symmetric tilt boundary of bcc metals, in which the host changes"], "method": "Plane-wave PAW r²SCAN, at a cutoff of 450 eV, with no spin–orbit coupling, zero-point energy or entropy. The periodic cell has 144 sites and one guest for every 0.84 nm² of the boundary, 8.9 Å from its images. Its size is fixed, and its second boundary, whose atoms are held, is 13.6 Å away. The learned potential PET-MAD proposed forms at the boundary from 25 starts. r²SCAN relaxed 6 of those forms, mostly the likeliest to be lowest. The perfect crystal, in a cell of 128 sites, was searched likewise. The starts had the guest both on sites and in holes, and an atom that it replaces goes to the perfect crystal. A guest beside a vacancy wasn't tried, and a large one may lie lower there. Relaxations ran to 0.015 eV/Å, looser than the program's default, on 5 k-points with a Gaussian smearing of 0.25 eV. Each energy is a single point on 24 k-points, at a smearing of 0.15 eV, with a search for lower electronic states, extrapolated to no smearing. In those the program solves a few k-points and interpolates to the rest, which isn't its default, and the search's trials take a coarser mesh. The other cells' meshes are about as dense. The other methods are such single points on r²SCAN's lowest structures, scaled to their own volume of Mo: PBEsol (300 eV, lengths × 0.9932) and RPBE (300 eV, lengths × 1.008). Neighbours are an element's atoms up to 1.25 times as far as its nearest. A segregation energy is a form's energy less that of the guest's lowest form in the perfect crystal, so a negative one means that the boundary binds it. Whether the guest would dissolve or precipitate isn't tested.", "known_errors": "In our tests on 14 cases in metals, twice the area moved the lowest segregation energy by 0.04 eV on average (6% of the mean size, and at most 0.20 eV), and the change in the work of separation by 0.05 eV on average (5% of the mean size, and at most 0.39 eV). Harder searches on other potentials found a form over 0.05 eV lower, in the bulk or at the boundary, in none of 40 random cases, and on the faces in 1 of 40.", "lab_check": "This sort missed its lab check, of segregation energies in metals. Differences between guests' enthalpies in one metal were off by 0.43 eV, or 139% of their measured size. The median of three of our higher-energy boundaries stood for a polycrystal. Ours is the lowest site's energy at 0 K, while a measurement is made hot, and averages over many sites.", "clean_boundary": {"method": "r²SCAN", "crystal": "bcc", "sigma": 9, "disorientation_deg": 38.94, "energy_J_m2": 2.092, "excess_volume_A": 0.28, "work_of_separation_J_m2": 4.62, "roomiest_hole_radius_A": 2.16, "roomiest_hole_radius_in_the_bulk_A": 1.76, "repeat_in_coincidence_cells": 1, "found_by": "A search of 4,079 trials on interatomic potentials, ranked by the learned PET-MAD, varied the grains' slide, the boundary's number of atoms and its repeat, at the crystal's composition. r²SCAN relaxed the lowest candidates, and this is the lowest of those that ended soundly, or the simplest that ties with it."}, "in_the_perfect_crystal": [{"form": "in place of Mo", "r²SCAN": {"site_without_the_guest": {"neighbours": "14 Mo at a mean 2.91 Å", "Voronoi_volume_A3": 15.6}, "guest_to_neighbours_A": {"Mo": [2.76, 2.76, 2.76, 2.76, 2.76, 2.76, 2.76, 2.76, 3.11, 3.11, 3.11, 3.11, 3.11, 3.11]}, "guest_Voronoi_volume_A3": 15.9, "largest_move_of_the_host_A": 0.04, "guest_Bader_charge_e": 1.03}}], "at_the_boundary": [{"form": "in place of Mo, on the plane (the tightest site)", "such_places_per_nm2": 4.75, "r²SCAN": {"site_without_the_guest": {"neighbours": "11 Mo at a mean 2.78 Å", "Voronoi_volume_A3": 15.1}, "guest_to_neighbours_A": {"Mo": [2.58, 2.6, 2.66, 2.66, 2.67, 2.67, 2.67, 2.88, 2.89, 2.97, 2.97]}, "guest_Voronoi_volume_A3": 14.8, "largest_move_of_the_host_A": 0.13, "guest_Bader_charge_e": 1.1, "segregation_energy_eV": -0.46}}, {"form": "in place of Mo, 0.3 Å from the plane (the roomiest site)", "such_places_per_nm2": 4.75, "r²SCAN": {"site_without_the_guest": {"neighbours": "12 Mo at a mean 3.05 Å", "Voronoi_volume_A3": 19.3}, "guest_to_neighbours_A": {"Mo": [2.76, 2.93, 2.97, 3.02, 3.03, 3.06, 3.07, 3.08, 3.08, 3.11, 3.21, 3.31, 3.31, 3.38, 3.38]}, "guest_Voronoi_volume_A3": 19.7, "largest_move_of_the_host_A": 0.1, "guest_Bader_charge_e": 0.76, "segregation_energy_eV": -0.18}}, {"form": "in place of Mo, 2.9 Å from the plane", "such_places_per_nm2": 4.75, "r²SCAN": {"site_without_the_guest": {"neighbours": "14 Mo at a mean 2.91 Å", "Voronoi_volume_A3": 15.7}, "guest_to_neighbours_A": {"Mo": [2.7, 2.7, 2.72, 2.77, 2.77, 2.79, 2.82, 2.89, 2.99, 3.04, 3.05, 3.11, 3.16, 3.16]}, "guest_Voronoi_volume_A3": 15.9, "largest_move_of_the_host_A": 0.06, "guest_Bader_charge_e": 1.09, "segregation_energy_eV": -0.03}}, {"form": "in place of Mo, 2.6 Å from the plane", "such_places_per_nm2": 4.75, "r²SCAN": {"site_without_the_guest": {"neighbours": "14 Mo at a mean 2.93 Å", "Voronoi_volume_A3": 16.1}, "guest_to_neighbours_A": {"Mo": [2.7, 2.7, 2.73, 2.78, 2.78, 2.82, 2.83, 2.87, 3.01, 3.01, 3.15, 3.17, 3.17, 3.18]}, "guest_Voronoi_volume_A3": 16.3, "largest_move_of_the_host_A": 0.06, "guest_Bader_charge_e": 1.08, "segregation_energy_eV": -0.03}}, {"form": "in place of Mo, 1.5 Å from the plane", "such_places_per_nm2": 4.75, "r²SCAN": {"site_without_the_guest": {"neighbours": "13 Mo at a mean 2.89 Å", "Voronoi_volume_A3": 15.7}, "guest_to_neighbours_A": {"Mo": [2.65, 2.69, 2.69, 2.7, 2.71, 2.71, 2.73, 2.85, 2.98, 3.09, 3.09, 3.29, 3.29]}, "guest_Voronoi_volume_A3": 15.8, "largest_move_of_the_host_A": 0.08, "guest_Bader_charge_e": 1.06, "segregation_energy_eV": 0.02}}, {"form": "in place of Mo, 1.3 Å from the plane", "such_places_per_nm2": 4.75, "r²SCAN": {"site_without_the_guest": {"neighbours": "11 Mo at a mean 2.84 Å", "Voronoi_volume_A3": 16.3}, "guest_to_neighbours_A": {"Mo": [2.62, 2.67, 2.67, 2.71, 2.71, 2.72, 2.76, 2.96, 3.0, 3.04, 3.04]}, "guest_Voronoi_volume_A3": 16.2, "largest_move_of_the_host_A": 0.12, "guest_Bader_charge_e": 1.06, "segregation_energy_eV": 0.04}}], "lowest_form": {"segregation_energy_eV": {"r²SCAN": -0.46, "PBEsol": -0.37, "RPBE": -0.36}, "agreement": "The methods agree on the sign. In r²SCAN, PBEsol and RPBE the boundary binds the guest. They span 0.10 eV, or 22% of the largest."}, "cohesion": {"method": "The cell is parted at the weakest cut that was found for the clean boundary (others may be as weak) by 13 Å of vacuum, with a dipole correction, and relaxed. The change in the work of separation is the guest's energy on the faces less that in its lowest form at the boundary (Rice and Wang's measure), so a positive one strengthens it and a negative one embrittles it. This is ideal brittle parting, with no plasticity, and it matters only as far as the guest gathers there. r²SCAN relaxed 3 of the potential's forms on the faces.", "lab_check": "This sort passed its lab check, of the sign of a guest's effect on cohesion in metals. Most of those measurements are loose, and the size of the change is unchecked.", "with_the_guest_in_its_lowest_form_on_or_just_under_either_face": {"form": "added, 0.8 Å beyond the outermost plane of a face", "r²SCAN": {"guest_to_neighbours_A": {"Mo": [2.64, 2.69, 2.69, 2.75, 2.99, 3.02, 3.02]}, "largest_move_of_the_host_A": 0.1, "guest_Bader_charge_e": 0.52, "change_in_work_function_eV": 0.15, "segregation_energy_eV": -1.23}, "change_in_work_of_separation_eV_per_guest": {"r²SCAN": -0.78, "PBEsol": -0.84, "RPBE": -0.73}, "at_this_coverage": {"r²SCAN": {"J_m2": -0.15, "percent_of_the_clean_work": -3.2}}, "agreement": "The methods agree on the sign. In r²SCAN, PBEsol and RPBE it lowers the work of separation of the boundary. They span 0.11 eV, or 13% of the largest."}, "with_the_guest_left_where_that_cut_finds_it": {"form": "in place of Mo, in the outermost plane of a face", "r²SCAN": {"site_without_the_guest": {"neighbours": "5 Mo at a mean 2.65 Å"}, "guest_to_neighbours_A": {"Mo": [2.61, 2.7, 2.7, 2.71, 2.98, 3.12, 3.12]}, "largest_move_of_the_host_A": 0.09, "guest_Bader_charge_e": 0.48, "change_in_work_function_eV": -0.01, "segregation_energy_eV": -1.15}, "change_in_work_of_separation_eV_per_guest": {"r²SCAN": -0.69, "PBEsol": -0.78, "RPBE": -0.66}, "at_this_coverage": {"r²SCAN": {"J_m2": -0.13, "percent_of_the_clean_work": -2.8}}, "agreement": "The methods agree on the sign. In r²SCAN, PBEsol and RPBE it lowers the work of this parting, which isn't the easiest. They span 0.12 eV, or 15% of the largest."}}, "structure": {"about": "The lowest form at the boundary, relaxed in r²SCAN, in Å, from the guest outwards. The boundary is normal to z.", "cell": [[8.912, 0.0, 0.0], [0.0, 9.452, 0.0], [0.0, 0.0, 27.294]], "atoms": "Al 0.00 0.00 0.00; Mo 0.00 -1.60 -2.03; Mo 0.00 -1.67 2.00; Mo 2.24 0.49 1.35; Mo -2.24 0.49 1.35; Mo -2.23 0.57 -1.34; Mo 2.23 0.57 -1.34; Mo 0.00 2.67 0.11; Mo 0.00 1.00 2.70; Mo 0.00 1.08 -2.68; Mo 2.13 -2.05 0.23; Mo -2.14 -2.05 0.22; Mo -2.23 -1.03 -3.44; Mo 2.23 -1.03 -3.44; Mo -2.23 -1.11 3.46; Mo 2.23 -1.11 3.46; Mo 2.23 3.06 1.98; Mo -2.24 3.06 1.98; Mo 2.23 3.13 -1.99; Mo -2.23 3.13 -1.99; Mo 0.00 -4.13 -1.35; Mo -4.46 -0.02 -0.01; Mo 0.00 -4.24 1.38; Mo 0.00 -0.48 -4.95; Mo 0.00 -0.58 4.96; Mo 0.00 3.62 3.45; Mo -2.22 1.55 4.24; Mo 2.22 1.55 4.24; Mo 2.22 1.64 -4.22; Mo -2.22 1.64 -4.22; Mo 0.00 3.70 -3.43; Mo -2.23 -3.62 -2.73; Mo 2.23 -3.62 -2.73; Mo 2.23 -3.71 2.76; Mo -2.23 -3.71 2.76; Mo -4.46 -1.59 -2.03; Mo 4.46 -1.66 2.00; Mo 4.45 2.61 0.14; Mo -2.23 4.71 0.00; Mo 2.23 4.71 0.00; Mo 0.00 -3.09 -4.23; Mo 0.00 -3.19 4.26; Mo -4.46 1.02 2.77; Mo -4.45 1.11 -2.75; Mo 0.00 2.04 5.70; Mo 0.00 2.14 -5.68; Mo -4.45 -4.12 -1.36; Mo 4.46 -4.20 1.36; Mo -2.23 -2.58 -5.70; Mo 2.23 -2.58 -5.70; Mo 4.46 -0.48 -4.94; Mo 4.46 -0.57 4.95; Mo -2.23 -2.68 5.72; Mo 2.23 -2.68 5.72; Mo 4.45 3.62 3.45; Mo -4.46 3.70 -3.44; Mo 2.23 0.03 -6.40; Mo -2.22 0.03 -6.40; Mo -2.22 -0.06 6.43; Mo 2.22 -0.06 6.43; Mo -2.22 4.15 4.95; Mo 2.22 4.15 4.95; Mo 2.23 4.24 -4.94; Mo -2.23 4.24 -4.94; Mo -4.46 -3.09 -4.24; Mo -4.46 -3.18 4.26; Mo 0.00 -2.05 -7.20; Mo -4.46 2.05 5.71; Mo 0.00 -2.15 7.22; Mo -4.46 2.14 -5.70; Mo 0.00 0.57 -7.92; Mo 0.00 4.66 6.43; Mo 0.00 0.47 7.93; Mo 0.00 -4.70 -6.41; Mo 2.23 2.58 7.23; Mo -2.23 2.58 7.23; Mo 2.23 2.67 -7.20; Mo -2.23 2.67 -7.20; Mo -4.46 -2.05 -7.20; Mo -4.46 -2.14 7.22; Mo -2.23 -1.53 -8.68; Mo 2.23 -1.53 -8.68; Mo -4.45 0.56 -7.92; Mo -4.46 4.66 6.43; Mo -4.46 -4.70 -6.41; Mo -4.46 0.46 7.93; Mo -2.23 -1.64 8.69; Mo 2.23 -1.64 8.69; Mo -2.23 -4.16 -7.91; Mo 0.00 3.09 8.68; Mo 2.23 -4.16 -7.91; Mo 0.00 3.20 -8.67; Mo -2.23 -4.26 7.93; Mo 2.23 -4.26 7.93; Mo 2.23 1.07 -9.38; Mo -2.23 1.07 -9.38; Mo 2.23 0.97 9.41; Mo -2.23 0.97 9.41; Mo 0.00 -3.65 -9.38; Mo 0.00 -3.76 9.41; Mo 0.00 -1.00 -10.17; Mo -4.46 3.09 8.69; Mo 0.00 -1.10 10.19; Mo -4.45 3.20 -8.68; Mo 0.00 1.60 -10.87; Mo 0.00 1.50 10.91; Mo -4.46 -3.66 -9.38; Mo -2.23 3.63 10.20; Mo 2.23 3.63 10.20; Mo -2.23 3.73 -10.17; Mo 2.23 3.73 -10.17; Mo -4.46 -3.76 9.41; Mo -4.45 -1.00 -10.18; Mo -4.45 -1.10 10.20; Mo -2.23 -3.12 -10.87; Mo 2.23 -3.12 -10.87; Mo -2.23 -3.23 10.91; Mo 2.23 -3.22 10.91; Mo 2.23 -0.53 11.62; Mo -2.23 -0.53 11.62; Mo -4.45 1.60 -10.87; Mo -2.23 -0.43 -11.64; Mo 2.23 -0.43 -11.65; Mo -4.46 1.50 10.91; Mo 0.00 4.20 11.62; Mo 0.00 4.29 -11.64; Mo 0.00 -2.59 -12.27; Mo 0.00 -2.71 12.30; Mo 2.23 2.13 -12.27; Mo -2.23 2.13 -12.27; Mo 2.23 2.02 12.30; Mo -2.23 2.02 12.30; Mo 4.46 4.20 11.62; Mo -4.46 4.29 -11.64; Mo 4.46 -2.59 -12.27; Mo 4.46 -2.71 12.30; Mo 0.00 0.01 -13.43; Mo 0.00 2.64 13.64; Mo 2.23 -2.08 13.64; Mo -2.23 -2.08 13.64; Mo 4.46 0.01 -13.43; Mo 2.23 -4.71 -13.43; Mo -2.23 -4.71 -13.43; Mo 4.46 2.64 13.64"}, "run_times": ["relaxations with the learned potential PET-MAD, which propose the guest's sites, 3 runs (128 to 144 atoms): 113 to 180 s each on 16 vCPUs (AMD EPYC).", "r²SCAN relaxation, 12 runs (128 to 144 atoms): 158 to 927 s each on 8 vCPUs (AMD EPYC).", "r²SCAN single point, with a search for lower electronic states, in the DFT code (128 atoms): 340 s on 16 vCPUs (AMD EPYC).", "r²SCAN single point, with a search for lower electronic states, in the DFT code, 10 runs (128 to 145 atoms): 37 to 89 s each on one H200.", "PBEsol stresses of the perfect crystal, for its lattice, in the DFT code (1 atoms): 5 s on 16 vCPUs (AMD EPYC).", "PBEsol single point, with a search for lower electronic states, in the DFT code, 3 runs (128 to 144 atoms): 144 to 545 s each on 16 vCPUs (AMD EPYC).", "RPBE stresses of the perfect crystal, for its lattice, in the DFT code (1 atoms): 4 s on 16 vCPUs (AMD EPYC).", "RPBE single point, with a search for lower electronic states, in the DFT code, 3 runs (128 to 144 atoms): 100 to 686 s each on 16 vCPUs (AMD EPYC).", "PBEsol single point, with a search for lower electronic states, in the DFT code, 3 runs (144 to 145 atoms): 25 to 42 s each on one H200.", "PBEsol single point, with a search for lower electronic states, in the DFT code (144 atoms): 27 s on one H100.", "RPBE single point, with a search for lower electronic states, in the DFT code, 4 runs (144 to 145 atoms): 23 to 41 s each on one H200.", "r²SCAN relaxation, 5 runs (144 to 145 atoms): 18 to 24 s each on one H200.", "r²SCAN single point, with a search for lower electronic states, in the DFT code (144 atoms): 96 s on one H100."]}